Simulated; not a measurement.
{"what": "One Ar atom of 35 eV hits Mo(110), with half a layer of O in threefold hollows (2×1), along the normal, as an ion from a plasma would", "aimed_at": "a point 0.1 Å from the highest Mo atom", "series": "Other records change one of the energy, the projectile, the angle, the aim and the surface.", "method": "Born–Oppenheimer dynamics on r²SCAN forces from plane-wave PAW DFT in VASP, at a cutoff of 400 eV, with the PAW files Mo_sv_GW, O_GW_new and Ar_GW, the Γ point, Gaussian smearing of 0.2 eV and no dipole correction. Our script moved the atoms by velocity Verlet, with a varying time step. The slab was relaxed in r²SCAN, to forces of 0.03 eV/Å, and starts at rest, with no thermal or zero-point motion. The Ar arrives as a neutral atom with 35 eV far from the surface, and stands for an ion that has been neutralised on its way in. The atoms at the slab's back are on weak springs, with friction and a mass of at least 16 daltons, so that they take up the shock as a deep solid would. Atoms over 5.4 Å to the side of the first contact have a weaker friction, which takes up what would have spread sideways, unless the projectile has touched them or they're off their sites. Spin-polarised states are tried as atoms come loose, but only for H and for those with two or more unpaired electrons when free, and not always for fast ones, which can be taken out from 1 Å beyond a bond's length. If a trial's state is lower, and the atom or group that gains the moment is loose, that gets the difference back as motion, having been pulled back by too high a state. Otherwise the difference is lost. Whatever comes clear of the slab is taken out of the cell, and its energy is corrected for the rest of its way by calculating it and the slab apart. The run ends 60 fs after the last atom had 1 eV or was on its way out, or at a limit of time or steps. It goes on for up to 510 fs after the hardest collision while a halogen, or a projectile heavier than He, is driven in and most of the energy is potential, since it may then rebound. If a bond has changed, an atom other than H is over 2 Å from its place, or the slab has gained or lost an atom, it's then relaxed with its back held, which is a sudden quench.", "surface": "The slab was cut from the bulk crystal, with 4 atomic layers. The lowest 2 are held at the bulk's places. The pattern of O is borrowed from W(110). For this impact it was repeated sideways, to 1.62 times the area and thickened by 2.2 Å of its crystal. The cell is Mo₁₃₀O₁₃, over 182 Å², and 10.0 Å thick. Here only 26 atoms count as its back, and the rest are free.", "known_errors": "This is one trajectory, and no yield or mean. The first collision changes smoothly with the aim and the energy, but what leaves and what damage stays can change wholly with a shift of a few tenths of an Å, as a real surface's vibrations would bring. The surface is undamaged, where one under a plasma is soon disordered. The electrons stay in their ground state, so an ion's neutralisation energy and any heating of the electrons are left out. Along the part of its path that lies no more than 1 Å outside the slab, Lindhard and Scharff's formula puts the projectile's loss to them at 1.2 eV (3% of its energy), which is only a rough guide for so slow an atom. The usual cells' sizes and frictions were tested with the learned potential NEP89 and a ZBL repulsion, on 780 impacts of Ar at 25 to 75 eV on 13 surfaces, against cells of about 800 to 1,500 atoms, which for the amorphous ones were wider but no deeper. The projectile's fate was the same in 97%, and the energy that it kept differed by a mean 0.4% of the impact's. Where either cell lost an atom off its top, both lost as many in about 70%. The counts of broken bonds differed by 28% of their mean. This sort of impact hasn't been checked against measurements.", "depths": "Depths count down from the host's top, which is the highest atom of its own elements in the slab at rest, outside any loose molecule, and are negative above that. Bonds are judged by distance.", "first_atoms_near_the_line_of_flight_in_r²SCAN": [{"atom": "O", "depth_Å": -1.12, "off_the_line_by_Å": 1.77, "bonded_to": "3 Mo", "its_shortest_bond_Å": 2.03, "Bader_charge_e": -1.08}, {"atom": "O", "depth_Å": -1.12, "off_the_line_by_Å": 1.78, "bonded_to": "3 Mo", "its_shortest_bond_Å": 2.03, "Bader_charge_e": -1.08}, {"atom": "Mo", "depth_Å": 0.0, "off_the_line_by_Å": 0.1, "bonded_to": "10 Mo and 2 O", "its_shortest_bond_Å": 2.04, "Bader_charge_e": 0.61}, {"atom": "Mo", "depth_Å": 2.27, "off_the_line_by_Å": 1.51, "bonded_to": "14 Mo", "its_shortest_bond_Å": 2.69, "Bader_charge_e": 0.04}], "outcome_in_r²SCAN": "The Ar is reflected, and keeps 10.70 eV (30.6% of its energy). Nothing else leaves within 399 fs. Once relaxed, atoms of the slab that have moved by over 1 Å: 1 O (it began 1.1 Å above the host's top). The furthest move is 2.53 Å. Bonds between its remaining atoms that are broken: 2 Mo–O. New ones: 2 Mo–O (2.05 to 2.06 Å).", "the_trajectory_in_r²SCAN": {"fs": 399, "steps": 167, "the_projectile's_greatest_depth_Å": -1.34, "its_closest_approaches_Å": {"Mo": 1.48, "O": 2.0}, "what_came_clear": [{"what": "Ar", "through": "the top", "clear_after_fs": 94, "kinetic_energy_far_away_eV": 10.7, "degrees_from_the_normal": 40, "turned_by_degrees": 140, "cost_of_the_rest_of_its_way_when_taken_out_eV": 0.01}], "greatest_kinetic_energy_of_one_of_the_slab's_atoms_eV": {"Mo": {"in_the_trajectory": 18.48, "from_a_head-on_collision_of_two_free_atoms": 29.06}, "O": {"in_the_trajectory": 1.15, "from_a_head-on_collision_of_two_free_atoms": 28.59}}, "where_the_energy_is_at_the_end_eV": {"the_motion_of_all_that_left": 10.7, "the_motion_of_all_that_stayed": 5.91, "potential_energy": 10.23, "taken_up_by_friction": 8.28, "lost_by_the_total's_error": -0.12}, "some_steps": {"columns": ["fs", "the projectile's depth, Å", "its kinetic energy, eV", "its nearest atom, Å", "the slab's kinetic energy, eV", "the potential energy, eV"], "rows": [[1.0, -4.19, 35.03, "O 3.55", 0.0, -0.03], [6.0, -3.54, 34.92, "O 3.00", 0.0, 0.03], [11.0, -2.89, 34.29, "O 2.51", 0.01, 0.65], [16.0, -2.25, 31.54, "O 2.14", 0.14, 3.25], [22.4, -1.55, 15.4, "Mo 1.59", 1.94, 17.58], [24.7, -1.4, 5.62, "Mo 1.48", 5.3, 24.15], [33.9, -1.54, 8.88, "Mo 2.18", 19.95, 6.1], [43.3, -2.02, 10.35, "Mo 2.68", 15.5, 9.17], [52.4, -2.51, 10.64, "Mo 2.91", 11.95, 12.45], [61.5, -3.0, 10.68, "O 2.96", 13.09, 11.26], [79.6, -3.99, 10.71, "O 3.24", 9.65, 14.67], [88.6, -4.49, 10.72, "O 3.53", 9.23, 15.06], [128.8, null, null, null, 5.55, 18.42], [380.8, null, null, null, 6.02, 10.52]]}}, "the_hardest_collision": {"about": "The step with the greatest force on the projectile, before anything had left. Its potential energy counts from the slab at rest and the projectile far away, and is a single point in each method on r²SCAN's structures. ", "fs": 24.7, "depth_Å": -1.4, "nearest_atom": "Mo", "distance_Å": 1.48, "r²SCAN_force_eV_per_Å": 79.2, "the_projectile's_kinetic_energy_eV": 5.62, "potential_energy_eV": {"r²SCAN": 24.15, "r²SCAN+rVV10": 23.93, "PBEsol": 22.97, "RPBE": 24.77}, "the_methods'_spread": "1.80 eV, which is 5% of the impact's energy"}, "afterwards": {"about": "The slab was relaxed in r²SCAN to forces of 0.05 eV/Å, which can leave a few tenths of an eV of strain. The lasting energy is that of this slab, and of each atom or group that was taken out, relaxed and at rest, over the untouched slab's and the free projectile's. The other methods' are single points on r²SCAN's structures. One k-point couples the damage to its periodic images, so each method's value includes +0.17 eV, by which a shifted 2×2 mesh changes r²SCAN's on the same structures.", "lasting_energy_eV (negative is downhill)": {"r²SCAN": 0.43, "r²SCAN+rVV10": 0.43, "PBEsol": 0.35, "RPBE": 0.36}, "methods_on_its_sign": "they agree", "starting_places_with_no_like_atom_within_1_Å": "1 O", "the_furthest_moves_of_over_1_Å": ["O from -1.53 0.91 1.12 to -4.07 0.91 1.15"]}, "starting_structure": {"about": "36 atoms at and beneath the first contact, relaxed in r²SCAN. All places are in Cartesian Å, with x and y from the aim, and z from the host's top. The line of flight crosses x = y = 0 at z = 0.00.", "cell": [[-9.076, 10.268, 0.0], [-6.353, -12.835, 0.0], [0.0, 0.0, 24.0]], "atoms": ["O -0.63 -1.66 1.12", "O -1.53 0.91 1.12", "O 3.91 0.91 1.12", "O 0.28 -4.22 1.12", "O -2.44 3.48 1.12", "O 3.00 3.48 1.12", "O 4.82 -1.66 1.12", "Mo -0.09 -0.03 0.00", "Mo -1.00 2.53 0.00", "Mo 0.81 -2.60 0.00", "Mo 4.44 2.53 0.00", "Mo 2.50 0.07 -0.08", "Mo -2.95 0.07 -0.08", "Mo 1.59 2.64 -0.08", "Mo -2.04 -2.50 -0.08", "Mo 3.40 -2.49 -0.08", "Mo -3.86 2.64 -0.08", "Mo -1.13 -5.06 -0.08", "Mo 0.68 5.21 -0.08", "Mo -1.04 -1.28 -2.22", "Mo -1.94 1.29 -2.22", "Mo 3.50 1.29 -2.22", "Mo -0.13 -3.84 -2.22", "Mo 4.41 -1.28 -2.22", "Mo 2.59 3.86 -2.22", "Mo -2.85 3.86 -2.22", "Mo 0.76 1.30 -2.27", "Mo 1.67 -1.27 -2.27", "Mo -0.14 3.87 -2.27", "Mo -3.77 -1.26 -2.27", "Mo 2.58 -3.83 -2.27", "Mo -2.87 -3.83 -2.27", "Mo 2.61 -0.01 -4.49", "Mo -0.13 0.01 -4.49", "Mo 0.78 -2.56 -4.49", "Mo -1.03 2.58 -4.49"]}, "run_times": ["r²SCAN relaxation in VASP (143 atoms): 10,318 s on 32 vCPUs (AMD EPYC).", "single points of a free atom or molecule in VASP, in several spin states (r²SCAN) (1 atoms): 32 s on 16 vCPUs (AMD EPYC).", "a leg of a r²SCAN trajectory in VASP, 5 runs (144 atoms): 6,123 to 12,423 s each on 32 vCPUs (AMD EPYC, Intel Xeon).", "r²SCAN relaxation in VASP, after an impact (143 atoms): 7,623 s on 32 vCPUs (AMD EPYC).", "single points in VASP (r²SCAN, r²SCAN+rVV10, PBEsol, RPBE), 3 runs (143 to 144 atoms): 1,731 to 2,402 s each on 32 vCPUs (AMD EPYC, Intel Xeon).", "single points of a free atom or molecule in VASP, in several spin states (r²SCAN, r²SCAN+rVV10, PBEsol, RPBE) (1 atoms): 54 s on 16 vCPUs (AMD EPYC).", "single point in VASP (r²SCAN), 2 runs (143 atoms): 4,246 to 4,682 s each on 32 vCPUs (AMD EPYC).", "r²SCAN single point in VASP, with Bader's charges by critic2 (143 atoms): 1,373 s on 32 vCPUs (Intel Xeon)."]}